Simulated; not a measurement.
{"material": "R-3c LaAlO₃(10-14) on Pnma LaFeO₃(100)", "family": "junctions of semiconductors and insulators", "design": {"substrate": "LaFeO3", "film": "LaAlO3", "fit": 1}, "method": "One abrupt interface between two stoichiometric slabs in vacuum, at 0 K, with the film strained to the substrate. Indices are on the axes of each space group's standard setting. Each crystal was relaxed beforehand in r²SCAN+rVV10 in VASP. The learned potential PET-MAD ranked its faces and endings, and with D3 chose the arrangement, and but for magnetic metals and some other magnets set the film's thinning and inner displacements and each slab's far face, which DFT holds as they are. r²SCAN+rVV10 in our DFT code (PAW, 480 eV, dipole correction) relaxed up to 6 Å on each side of the interface, and the same atoms of each slab alone, for up to three pairs of endings. The values are those of the pair with the highest work of separation less the cost of its two cuts, which is the potential's less what the bare slabs gain in DFT. Band edges are those of the unstrained bulk crystals in HSE06, plus any spin–orbit shift from r²SCAN in VASP, lined up by the atoms' potentials in each slab's middle, and followed to the interface along any field there.", "check_against_measurements": {"summary": "The valence offsets were compared with published measurements on 103 pairs, whatever face was measured, and the conduction offsets on 40, many of them derived from measured gaps. They were 0.91 and 0.93 eV off (root mean square). Half of the valence offsets were within 0.38 eV, but 19 missed by over 1 eV, and the worst by 3.9 eV. Sorted afterwards, those with a face that is said to be made neutral by a partly filled plane, or with a warning of a field, did no better than predicting no change, and those with a gap of over 6 eV were about 1.2 eV off. The work and the dipole are unchecked. About a fifth of the library was added after this comparison: most of its magnets, ordered alloys and semimetals, every crystal of over 24 atoms, and those with Pr, Nd or a noble gas.", "properties": {"valence offset": {"bar": "missed, with a mean error in a change of 0.92 eV, against a bar of 0.35 and 1.76 for predicting no change", "least_change_taken_as_resolved": "0.95 eV"}, "conduction offset": {"bar": "missed, with a mean error in a change of 0.70 eV, against a bar of 0.35 and 1.42 for predicting no change", "least_change_taken_as_resolved": "0.95 eV"}}}, "warnings": ["HSE06 can miss a magnet's gap by over 1 eV. It makes those of iron(III)'s and chromium(III)'s oxides too wide, and those of manganese(II)'s compounds too narrow.", "Nothing tests how far the two crystals would react in time, or whether this interface could be grown. Other faces, endings or oxygen contents can give very different values."], "caution": "Some of these results are doubtful; see the notes after them.", "substrate": {"formula": "LaFeO3", "space_group": "Pnma", "lattice_lengths_A": [5.544, 7.82, 5.533], "face": "(100)", "cells_in_the_ending": 1, "outer_planes_before_relaxing": "O, O at 0.4 Å, LaFe₂O₂ at 1.5 Å, La at 1.7 Å (the cut goes through a plane of O₂, and leaves it partly filled, with O)", "on_the_relaxed_bare_face": "each element's outermost atom lies at a depth of 0.0 Å for O, 1.0 Å for Fe and 1.0 Å for La", "space_group_note": "The group is that without the spins. The cell was relaxed in a magnetic order of lower symmetry.", "hse06_gap_eV": 3.66, "r2scan_rvv10_gap_without_spin_orbit_coupling_eV": 1.7, "spin_orbit_coupling_included": false, "bare_ionisation_energy_eV": 6.64, "bare_electron_affinity_eV": 2.98}, "film": {"formula": "LaAlO3", "space_group": "R-3c", "lattice_lengths_A": [5.35, 5.35, 13.066], "face": "(10-14)", "cells_in_the_ending": 1, "outer_planes_before_relaxing": "O₂, La₂Al₂O₂ at 1.4 Å, O₄ at 2.7 Å (the cut goes through a plane of O₄, and leaves it partly filled, with O₂)", "on_the_relaxed_bare_face": "each element's outermost atom lies at a depth of 0.0 Å for O, 0.9 Å for La and 1.1 Å for Al", "note": "The lattice lengths are the unstrained crystal's, and the bare levels the strained film's.", "hse06_gap_eV": 5.24, "r2scan_rvv10_gap_without_spin_orbit_coupling_eV": 4.34, "spin_orbit_coupling_included": true, "bare_ionisation_energy_eV": 7.35, "bare_electron_affinity_eV": 2.1}, "fit": "1 cell of LaAlO₃(10-14) on 1 of LaFeO₃(100), with [1-210] along [001], in 43.3 Å² and 140 atoms; the film is strained by +3.5% and +3.4% in the plane and −1.4% along its normal", "values": {"valence_offset_eV": -0.87, "conduction_offset_eV": 0.72, "work_of_separation_J_per_m2": 3.35, "shortest_distance_across_A": 1.89, "interface_dipole_eV": -0.17, "alignment": "straddling (type I), with the lower conduction edge in LaFeO₃ and the higher valence edge in LaFeO₃"}, "standard_errors": {"work_of_separation_J_per_m2": 0.1, "valence_offset_eV": 0.01, "conduction_offset_eV": 0.01, "interface_dipole_eV": 0.12, "shortest_distance_across_A": 0.01}, "definitions": {"valence_offset_eV": "The film's valence edge less the substrate's.", "conduction_offset_eV": "The film's conduction edge less the substrate's.", "work_of_separation_J_per_m2": "The energy to part the interface into two relaxed slabs, with the film still strained.", "shortest_distance_across_A": "The shortest distance between an atom of the substrate and one of the film.", "interface_dipole_eV": "How far joining raises the film's levels against the substrate's, from where a common vacuum level puts them.", "standard_errors": "Rough allowances for tied endings, a field in a slab, charge in r²SCAN's bands or a semimetal's gap on the k-mesh. They aren't statistical, and leave out the method's own error."}, "search": ["the learned potential PET-MAD, with D3's dispersion, relaxed 96 placings of 6 pairs of endings, and has a work of separation of 3.60 J/m² for this one", "LaFeO₃ ends, before relaxing and in one cell of its face, in O, O at 0.4 Å, LaFe₂O₂ at 1.5 Å, La at 1.7 Å (the cut goes through a plane of O₂, and leaves it partly filled, with O)", "LaAlO₃ ends, before relaxing and in one cell of its face, in O₂, La₂Al₂O₂ at 1.4 Å, O₄ at 2.7 Å (the cut goes through a plane of O₄, and leaves it partly filled, with O₂)", "the potential has no spin, and was given Ga in place of Fe"], "other_endings": ["in the same DFT with LaAlO₃ ending in another arrangement of the same planes, which ranks 0.01 J/m² behind: valence offset −0.88 eV, conduction offset +0.71 eV, dipole +0.07 eV and work of separation 3.36 J/m², with a bare ionisation energy of 7.59 eV for LaAlO₃ and Al–O nearest across (its joined cell's furthest atom, of O, moved 0.20 Å)", "in the same DFT with LaAlO₃ ending in O₂, La₂Al₂O₂ at 1.3 Å, O₄ at 2.6 Å (the cut goes through a plane of O₄, and leaves it partly filled, with O₂), which ranks 0.03 J/m² behind: valence offset −0.85 eV, conduction offset +0.74 eV, dipole −0.09 eV and work of separation 3.14 J/m², with a bare ionisation energy of 7.40 eV for LaAlO₃ and Al–O nearest across (its joined cell's furthest atom, of O, moved 0.35 Å)", "another pair of endings ties with the first, in this ranking or in the potential's alone, so its values could have come first"], "bonding": "shortest distance across 1.89 Å (Al–O, the film's atom first); contacts within 1.17 times their covalent radii and 0.7 Å of both atoms' shortest: Al–O 4.6 per nm² at 1.89–1.90 Å, O–Fe 4.6 per nm² at 2.00–2.01 Å, O–La 9.2 per nm² at 2.51–2.76 Å, La–O 6.9 per nm² at 2.57–2.72 Å", "magnetism": ["bulk LaFeO₃ is antiferromagnetic, with 4.0 µB on Fe, which came lowest from 4 collinear starts in VASP's r²SCAN before it was relaxed, by 93 meV for each magnetic atom; longer and non-collinear orders weren't tried, and the real crystal's may differ", "in our DFT code's spheres, which differ from VASP's, its magnetic atoms nearest the interface have 3.8 µB on Fe, against 3.6 µB on Fe at the bare face; inside the slab they have 3.7 to 3.8 µB on Fe", "LaFeO₃'s cells are counted as magnetic ones, and its slab's moments needn't cancel", "LaFeO₃'s edges leave out spin–orbit coupling", "with spins started as in the bulk, the joined cell has 0.0 µB, and its parts 0.0"], "moments_of_the_structures_atoms_bohr_magnetons": [-0.19, 0.19, -0.0, 0.01, 3.55, -3.55, -0.08, 0.0, -0.06, 0.06, 0.11, 0.06, -0.0, -0.02, -3.69, 3.69, -0.01, -0.0, -0.03, -0.02, 0.0, -0.03, -0.0, 0.0, 3.78, -3.73, 0.0, -0.0, -0.0, 0.01, 0.01, -0.0, -0.0, -0.0, -3.79, 3.79, -0.0, -0.0, 0.0, -0.01, -0.01, 0.0, 0.0, -0.0, 3.76, -3.77, -0.0, 0.0, -0.0, 0.0, 0.0, 0.0, 0.0, 0.0, -3.75, 3.77, 0.0, 0.0, -0.01, 0.01, -0.01, 0.01, -0.0, -0.0, 3.79, -3.8, -0.0, 0.0, 0.1, -0.1, -0.0, 0.0, 0.0, -0.0, 0.0, 0.0, 0.0, 0.0, 0.0, 0.0, 0.0, -0.0, 0.0, -0.0, 0.0, -0.0, -0.0, 0.0, -0.0, 0.0, 0.0, -0.0, -0.0, -0.0, -0.0, 0.0, 0.0, 0.0, 0.0, -0.0, -0.0, 0.0, -0.0, -0.0, 0.0, -0.0, -0.0, 0.0, -0.0, 0.0, 0.0, -0.0, 0.0, -0.0, -0.0, 0.0, -0.0, 0.0, 0.0, -0.0, -0.0, 0.0, -0.0, -0.0, 0.0, -0.0, -0.0, 0.0, -0.0, 0.0, 0.0, -0.0, 0.0, -0.0, -0.0, 0.0, -0.0, 0.0, -0.1, 0.1], "structure": {"cell_A": [[5.533, 0.0, 0.0], [0.0, 7.82, 0.0], [0.0, 0.0, 50.4]], "symbols": "O O La O Fe Fe O La O O O O La O Fe Fe O La O O O O La O Fe Fe O La O O O O La O Fe Fe O La O O O O La O Fe Fe O La O O O O La O Fe Fe O La O O O O La O Fe Fe O La O O O O La La Al Al O O O O O O La La Al Al O O O O O O La La Al Al O O O O O O La La Al Al O O O O O O La La Al Al O O O O O O La La Al Al O O O O O O La La Al Al O O O O", "substrate_atoms": 70, "positions_from_the_learned_potential_A": [[2.05, 3.88, 6.7], [3.83, 0.02, 6.75], [2.92, 5.77, 7.72], [0.18, 1.99, 7.69], [5.36, 0.06, 7.77], [0.41, 3.87, 7.64], [5.29, 5.62, 7.64], [2.82, 1.89, 7.81], [1.28, 4.09, 9.29], [1.49, 7.56, 8.64], [4.06, 3.63, 9.16], [4.36, 0.18, 9.4], [0.02, 5.83, 10.34], [2.35, 1.88, 10.41], [2.78, 0.0, 10.54], [2.73, 3.85, 10.51], [3.07, 5.88, 10.47], [5.48, 2.04, 10.56], [1.25, 4.21, 11.81], [1.2, 7.5, 11.66], [3.97, 3.6, 12.04], [3.97, 0.31, 12.04], [2.73, 5.86, 13.07], [0.41, 1.95, 13.16], [0.0, 0.0, 13.24], [0.0, 3.91, 13.24], [5.12, 5.86, 13.32], [2.8, 1.95, 13.4], [1.56, 4.22, 14.44], [1.56, 7.51, 14.44], [4.33, 3.6, 14.81], [4.33, 0.31, 14.81], [0.04, 5.86, 15.84], [2.35, 1.95, 15.93], [2.77, 0.0, 16.01], [2.77, 3.91, 16.01], [3.18, 5.86, 16.09], [5.5, 1.95, 16.18], [1.21, 4.22, 17.21], [1.21, 7.51, 17.21], [3.97, 3.6, 17.58], [3.97, 0.31, 17.58], [2.73, 5.86, 18.62], [0.41, 1.95, 18.7], [0.0, 0.0, 18.78], [0.0, 3.91, 18.78], [5.12, 5.86, 18.86], [2.8, 1.95, 18.95], [1.56, 4.22, 19.99], [1.56, 7.51, 19.99], [4.33, 3.62, 20.31], [4.32, 0.3, 20.28], [0.05, 5.87, 21.4], [2.41, 1.95, 21.48], [2.8, 7.8, 21.5], [2.79, 3.93, 21.51], [3.17, 5.86, 21.59], [5.51, 1.96, 21.64], [1.26, 4.17, 22.74], [1.33, 7.54, 22.8], [4.03, 3.63, 23.01], [4.1, 0.28, 22.94], [2.76, 5.87, 24.19], [0.34, 1.94, 24.24], [5.53, 7.79, 24.24], [0.01, 3.91, 24.25], [5.2, 5.85, 24.29], [2.8, 1.94, 24.3], [1.42, 7.59, 25.6], [1.56, 4.1, 25.47], [4.41, 3.81, 43.7], [4.38, 7.81, 43.63], [5.33, 5.8, 42.78], [5.42, 1.89, 42.71], [2.95, 3.81, 42.58], [2.91, 7.81, 42.54], [2.89, 5.8, 42.57], [2.58, 1.91, 42.67], [1.24, 7.67, 41.66], [4.09, 3.7, 41.19], [1.33, 3.95, 41.52], [3.98, 0.09, 41.08], [2.73, 1.93, 40.0], [2.73, 5.77, 40.06], [0.01, 7.77, 40.05], [5.53, 3.85, 40.05], [0.21, 1.89, 40.04], [5.39, 5.81, 40.07], [4.15, 3.74, 38.72], [1.55, 7.64, 38.89], [4.35, 0.06, 38.54], [1.38, 3.98, 38.73], [0.0, 5.81, 37.41], [0.02, 1.9, 37.41], [2.77, 3.86, 37.41], [2.78, 7.77, 37.41], [2.96, 5.81, 37.41], [2.59, 1.9, 37.41], [1.27, 7.65, 36.21], [4.28, 3.74, 36.21], [1.51, 3.98, 35.98], [4.04, 0.07, 35.98], [2.77, 1.91, 34.78], [2.78, 5.82, 34.78], [0.01, 7.78, 34.78], [0.01, 3.87, 34.78], [0.19, 1.91, 34.78], [5.36, 5.82, 34.78], [4.04, 3.75, 33.58], [1.51, 7.66, 33.58], [4.28, 0.08, 33.35], [1.27, 3.99, 33.35], [0.0, 5.83, 32.15], [0.02, 1.92, 32.15], [2.77, 3.87, 32.15], [2.78, 7.78, 32.15], [2.96, 5.83, 32.15], [2.59, 1.92, 32.15], [1.29, 7.66, 30.93], [4.28, 3.74, 30.95], [1.51, 4.01, 30.73], [4.06, 0.1, 30.75], [2.77, 1.92, 29.53], [2.78, 5.84, 29.52], [5.53, 7.78, 29.53], [0.01, 3.88, 29.53], [0.21, 1.93, 29.52], [5.33, 5.83, 29.54], [4.04, 3.74, 28.33], [1.45, 7.63, 28.27], [4.22, 0.13, 28.17], [1.27, 4.05, 28.1], [0.01, 5.85, 26.89], [0.0, 1.92, 26.92], [2.77, 3.9, 26.92], [2.79, 7.78, 26.92], [3.03, 5.84, 26.93], [2.52, 1.93, 26.92], [4.25, 3.67, 25.72], [4.11, 0.2, 25.59]], "relaxed_positions_A": [[2.05, 3.88, 6.7], [3.83, 0.02, 6.75], [2.92, 5.77, 7.72], [0.18, 1.99, 7.69], [5.36, 0.06, 7.77], [0.41, 3.87, 7.64], [5.29, 5.62, 7.64], [2.82, 1.89, 7.81], [1.28, 4.09, 9.29], [1.49, 7.56, 8.64], [4.06, 3.63, 9.16], [4.36, 0.18, 9.4], [0.02, 5.83, 10.34], [2.35, 1.88, 10.41], [2.78, 0.0, 10.54], [2.73, 3.85, 10.51], [3.07, 5.88, 10.47], [5.48, 2.04, 10.56], [1.25, 4.21, 11.81], [1.2, 7.5, 11.66], [3.97, 3.6, 12.04], [3.97, 0.31, 12.04], [2.73, 5.86, 13.07], [0.41, 1.95, 13.16], [0.0, 0.0, 13.24], [0.0, 3.91, 13.24], [5.12, 5.86, 13.32], [2.8, 1.95, 13.4], [1.56, 4.22, 14.44], [1.56, 7.51, 14.44], [4.33, 3.6, 14.81], [4.33, 0.31, 14.81], [0.04, 5.86, 15.84], [2.35, 1.95, 15.93], [2.77, 0.0, 16.01], [2.77, 3.91, 16.01], [3.18, 5.86, 16.09], [5.5, 1.95, 16.18], [1.21, 4.22, 17.21], [1.21, 7.51, 17.21], [3.97, 3.6, 17.58], [3.97, 0.31, 17.58], [2.73, 5.86, 18.62], [0.41, 1.95, 18.7], [0.0, 0.0, 18.78], [0.0, 3.91, 18.78], [5.12, 5.86, 18.86], [2.8, 1.95, 18.95], [1.56, 4.22, 19.99], [1.56, 7.51, 19.99], [4.33, 3.6, 20.32], [4.32, 0.32, 20.3], [0.05, 5.87, 21.4], [2.37, 1.95, 21.48], [2.8, 7.8, 21.52], [2.78, 3.93, 21.53], [3.2, 5.86, 21.6], [5.51, 1.96, 21.65], [1.24, 4.21, 22.74], [1.31, 7.51, 22.8], [4.02, 3.6, 23.04], [4.08, 0.32, 22.96], [2.75, 5.87, 24.22], [0.38, 1.94, 24.26], [5.52, 7.79, 24.26], [0.0, 3.92, 24.26], [5.17, 5.85, 24.32], [2.8, 1.95, 24.35], [1.44, 7.56, 25.64], [1.59, 4.13, 25.5], [4.41, 3.81, 43.75], [4.38, 7.8, 43.68], [5.33, 5.8, 42.82], [5.42, 1.89, 42.75], [2.94, 3.8, 42.62], [2.91, 7.81, 42.59], [2.89, 5.79, 42.62], [2.58, 1.91, 42.72], [1.24, 7.66, 41.7], [4.09, 3.69, 41.24], [1.33, 3.95, 41.57], [3.98, 0.09, 41.13], [2.73, 1.92, 40.04], [2.73, 5.77, 40.11], [0.01, 7.76, 40.09], [5.52, 3.85, 40.09], [0.21, 1.89, 40.08], [5.39, 5.81, 40.12], [4.15, 3.73, 38.76], [1.55, 7.64, 38.93], [4.35, 0.06, 38.59], [1.38, 3.98, 38.77], [0.0, 5.81, 37.45], [0.02, 1.9, 37.46], [2.77, 3.85, 37.46], [2.77, 7.77, 37.46], [2.96, 5.81, 37.46], [2.59, 1.9, 37.45], [1.27, 7.65, 36.25], [4.28, 3.74, 36.25], [1.51, 3.98, 36.03], [4.04, 0.07, 36.03], [2.77, 1.91, 34.82], [2.78, 5.82, 34.82], [0.01, 7.77, 34.82], [0.01, 3.86, 34.82], [0.19, 1.91, 34.82], [5.36, 5.82, 34.82], [4.04, 3.75, 33.62], [1.51, 7.66, 33.62], [4.28, 0.08, 33.4], [1.27, 3.99, 33.4], [0.0, 5.82, 32.19], [0.02, 1.91, 32.19], [2.77, 3.87, 32.19], [2.77, 7.78, 32.19], [2.96, 5.83, 32.19], [2.59, 1.92, 32.19], [1.29, 7.65, 30.97], [4.29, 3.74, 30.99], [1.52, 4.01, 30.76], [4.05, 0.11, 30.79], [2.77, 1.92, 29.57], [2.78, 5.83, 29.56], [5.53, 7.78, 29.57], [0.01, 3.88, 29.56], [0.23, 1.93, 29.56], [5.32, 5.83, 29.57], [4.03, 3.72, 28.37], [1.45, 7.61, 28.3], [4.22, 0.14, 28.2], [1.26, 4.06, 28.13], [0.01, 5.85, 26.92], [0.0, 1.92, 26.96], [2.78, 3.9, 26.95], [2.79, 7.78, 26.95], [3.07, 5.84, 26.97], [2.49, 1.93, 26.96], [4.24, 3.65, 25.77], [4.09, 0.23, 25.63]], "largest_force_eV_per_A": 0.044}, "notes_on_the_results": {"warnings": ["LaFeO₃'s bare levels, and so the dipole, are those of its partly filled plane, and may be far from a real surface's. So may the line-up, where the crystals hardly bond.", "In the slab of LaAlO₃, the elements' potentials have shifted from the bulk's by amounts that differ by 0.27 eV, and their mean places its edges.", "LaAlO₃'s bare levels, and so the dipole, are those of its partly filled plane, and may be far from a real surface's. So may the line-up, where the crystals hardly bond.", "The joined cell has rearranged, moving an atom of O in LaFeO₃ by 2.8 Å, and another search could end elsewhere."]}, "run_times": ["structure search with the learned potential PET-MAD and D3 (140 atoms): 585 s on 16 vCPUs (AMD EPYC).", "r²SCAN+rVV10 potentials and edges of a bulk crystal in our DFT code, 2 runs (10 to 20 atoms): 9 to 11 s each on 16 vCPUs (AMD EPYC, Intel Xeon).", "HSE06 band edges of a bulk crystal in our DFT code, 2 runs (10 to 20 atoms): 6 to 29 s each on 16 vCPUs (AMD EPYC).", "r²SCAN+rVV10 relaxation of a slab in our DFT code, 7 runs (70 to 140 atoms): 55 to 703 s each on 16 vCPUs (AMD EPYC).", "r²SCAN+rVV10 single point of a slab in our DFT code, 7 runs (70 to 140 atoms): 38 to 466 s each on 16 vCPUs (AMD EPYC, Intel Xeon)."]}